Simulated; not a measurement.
{"title": "Ordered monolayers of R–PO(OH)₂ (R = butyl) on bare Ag(111)", "method": "Plane-wave PAW DFT in VASP 6.6.1, at 0 K with no vibrations. rev-vdW-DF2 relaxed the structures, and r²SCAN+rVV10, optB88-vdW and BEEF-vdW are single points on those. The three vdW-DFs use VASP's recommended PAW datasets at 500 eV, and r²SCAN+rVV10 harder ones at 600 eV. The single points have real-space projectors, a dipole correction and on a metal a finer mesh of k-points than the relaxations. Smearing is Gaussian, of 0.15 eV on a metal and otherwise 0.03, and energies are extrapolated to none. At each density, rigid molecules with extended chains were packed from random starts, the learned potential PET-MAD-S with D3 relaxed and varied the best of those, and DFT relaxed the lowest few. The free molecule is the lowest of up to four conformers, with its chain extended. A second search on the potential began from the lowest arrangements of the heads and their protons that it had found with ethyl tails.", "known_errors": "This kind of calculation missed our marks against measured monolayers, each of which was compared at its measured density, or else at the one with the lowest energy per molecule. For 33 layers the change of work function was off by 0.5 to 0.6 eV (69 to 87%, by the functional), mostly too negative, which is about as poor as guessing one value. Only 8 of those were measured from a clean face, and there rev-vdW-DF2 was off by 0.4 eV (56%). The tilts of 22 were off by 23° (109%), mostly too large. The thicknesses of 13 were off by 18%, and the densities of 18 by 19%, both mostly too small. The energies are unchecked. A second, harder search of 55 random layers found a packing over 0.1 eV lower for 3 of them, by up to 0.3 eV (16%). It moved their changes of work function, which depend strongly on the packing, by about 0.14 eV (12%) on average, and by up to 1.6 eV. Finer k-points moved 16 layers' energies by at most 0.02 eV (0.3% on average). The layer is a perfect crystal with at most three molecules in its cell, on a flat face. So small a cell can space the heads unevenly, which overstates a layer's crowding. A real layer has disordered chains, domains and pinholes, and may rebuild the face, as thiolates do on Cu, Ag and Au by binding adatoms. The search started from the stated form of the head, with acidic protons free to move, so another form may be lower. No barrier to forming the layer, or to its falling apart, was calculated. The energies leave out the entropy that a gas loses on binding, and any solvent, so they don't by themselves say which density forms. ", "face": {"name": "bare Ag(111)", "made": "The slab was cut from the bulk crystal, with 4 atomic layers. The lowest 2 are held at the bulk's places. It keeps the lattice constants of r²SCAN+rVV10, and was relaxed again in each layer's own cell."}, "molecule": {"formula": "C₄H₁₁O₃P", "smiles": "OP(=O)(O)CCCC", "R": "butyl"}, "equation": "R–PO(OH)₂ → RPO₃H* + ½ H₂", "notation": "* marks what is on the face, and a negative energy is downhill from the clean face and the gas. A tilt is from the face's normal, and the thickness runs from the clean face's highest atom to each molecule's highest, both other than H, and is averaged over the cell's molecules. The change of work function is that of the vacuum level over the face, against that under the slab.", "layers": [{"molecules_per_nm²": 4.63, "area_per_molecule_Å²": 21.6, "molecules_in_the_cell": 1, "k_points": "10×10", "energy_of_the_equation_per_molecule_eV": {"rev-vdW-DF2": -1.29, "r²SCAN+rVV10": -1.59, "optB88-vdW": -1.58, "BEEF-vdW": -0.81}, "energy_per_area_in_rev-vdW-DF2_eV_per_nm²": -6.0, "change_of_work_function_eV": {"rev-vdW-DF2": -0.81, "r²SCAN+rVV10": -0.71, "optB88-vdW": -0.76, "BEEF-vdW": -0.56}, "work_function_of_the_clean_slab_eV": {"rev-vdW-DF2": 4.77, "r²SCAN+rVV10": 4.53, "optB88-vdW": 4.78, "BEEF-vdW": 4.64}, "tilt_of_each_tail_degrees": [43], "thickness_Å": 7.2, "gauche_bonds_within_the_cell's_tails": 0, "each_molecule's_bonds_to_the_face_Å": ["O–Ag 2.20, O–Ag 2.29"], "packings_relaxed_with_the_potential": 204, "DFT's_other_packings_above_it_eV_per_molecule": [0.01, 0.03]}, {"molecules_per_nm²": 3.97, "area_per_molecule_Å²": 25.2, "molecules_in_the_cell": 2, "k_points": "4×9", "energy_of_the_equation_per_molecule_eV": {"rev-vdW-DF2": -1.39, "r²SCAN+rVV10": -1.67, "optB88-vdW": -1.66, "BEEF-vdW": -1.01}, "energy_per_area_in_rev-vdW-DF2_eV_per_nm²": -5.5, "change_of_work_function_eV": {"rev-vdW-DF2": -0.6, "r²SCAN+rVV10": -0.54, "optB88-vdW": -0.57, "BEEF-vdW": -0.39}, "work_function_of_the_clean_slab_eV": {"rev-vdW-DF2": 4.8, "r²SCAN+rVV10": 4.55, "optB88-vdW": 4.81, "BEEF-vdW": 4.67}, "tilt_of_each_tail_degrees": [53, 32], "thickness_Å": 7.0, "gauche_bonds_within_the_cell's_tails": 0, "each_molecule's_bonds_to_the_face_Å": ["O–Ag 2.34, O–Ag 2.36", "O–Ag 2.32, O–Ag 2.40, O–Ag 2.41, O–Ag 2.44"], "packings_relaxed_with_the_potential": 240, "DFT's_other_packings_above_it_eV_per_molecule": [0.02, 0.11]}, {"molecules_per_nm²": 3.47, "area_per_molecule_Å²": 28.8, "molecules_in_the_cell": 1, "k_points": "7×8", "energy_of_the_equation_per_molecule_eV": {"rev-vdW-DF2": -1.33, "r²SCAN+rVV10": -1.62, "optB88-vdW": -1.6, "BEEF-vdW": -0.93}, "energy_per_area_in_rev-vdW-DF2_eV_per_nm²": -4.6, "change_of_work_function_eV": {"rev-vdW-DF2": -0.61, "r²SCAN+rVV10": -0.57, "optB88-vdW": -0.58, "BEEF-vdW": -0.42}, "work_function_of_the_clean_slab_eV": {"rev-vdW-DF2": 4.81, "r²SCAN+rVV10": 4.57, "optB88-vdW": 4.82, "BEEF-vdW": 4.68}, "tilt_of_each_tail_degrees": [65], "thickness_Å": 5.8, "gauche_bonds_within_the_cell's_tails": 0, "each_molecule's_bonds_to_the_face_Å": ["O–Ag 2.33, O–Ag 2.35, O–Ag 2.52"], "packings_relaxed_with_the_potential": 236, "DFT's_other_packings_above_it_eV_per_molecule": [0.04, 0.12]}], "between_the_densities": {"molecules_per_nm²_with_the_lowest_energy_per_molecule": {"rev-vdW-DF2": 3.97, "r²SCAN+rVV10": 3.97, "optB88-vdW": 3.97, "BEEF-vdW": 3.97}, "one_density_is_within_0.05_eV_of_the_lowest_in_every_method": true, "energy_of_each_added_molecule_eV": {"from 3.47 to 3.97 per nm²": {"rev-vdW-DF2": -1.8, "r²SCAN+rVV10": -2.0, "optB88-vdW": -2.1, "BEEF-vdW": -1.5}, "from 3.97 to 4.63 per nm²": {"rev-vdW-DF2": -0.7, "r²SCAN+rVV10": -1.1, "optB88-vdW": -1.1, "BEEF-vdW": 0.4}}, "note": "An added molecule's energy is a small difference between two layers, which magnifies their errors several times."}, "structure_of_one_layer": {"molecules_per_nm²": 4.63, "cell_Å": [[-4.324, 2.496, 0.0], [0.0, -4.993, 0.0], [0.0, 0.0, 36.0]], "atoms_Å": ["Ag -1.44 -0.83 1.00 held", "Ag 0.00 -1.66 3.35 held", "Ag -2.89 0.00 5.73", "Ag -1.43 -0.85 8.02", "Ag -2.88 1.66 1.00 held", "Ag -1.44 0.83 3.35 held", "Ag 0.01 0.00 5.73", "Ag -2.88 1.67 8.08", "Ag 0.00 -3.33 1.00 held", "Ag -2.88 -1.66 3.35 held", "Ag -1.44 -2.50 5.74", "Ag -0.01 -3.33 8.10", "O -1.38 -0.55 10.20", "P -2.57 0.12 10.86", "O -2.95 1.51 10.36", "O -3.86 -0.86 10.67", "C -2.23 0.20 12.63", "C -1.92 -1.16 13.26", "C -1.36 -1.04 14.68", "C -1.06 -2.39 15.32", "H -3.61 -1.84 10.68", "H -3.08 0.70 13.14", "H -1.36 0.87 12.72", "H -1.19 -1.70 12.62", "H -2.83 -1.78 13.27", "H -2.08 -0.49 15.32", "H -0.45 -0.42 14.66", "H -0.63 -2.28 16.33", "H -1.97 -3.01 15.41", "H -0.33 -2.96 14.71"]}, "run_times": ["rev-vdW-DF2 relaxation of a molecule in VASP, with the learned potential PET-MAD-S choosing the steps, 4 runs (19 atoms): 325 to 1,616 s each on 32 vCPUs (AMD EPYC).", "single points of a molecule in VASP, in rev-vdW-DF2, optB88-vdW, BEEF-vdW (19 atoms): 177 s on 32 vCPUs (Intel Xeon).", "single points of a molecule in VASP, in r²SCAN+rVV10 (19 atoms): 283 s on 32 vCPUs (AMD EPYC).", "rev-vdW-DF2 relaxation of a molecule in VASP, with the learned potential PET-MAD-S choosing the steps (2 atoms): 160 s on 8 vCPUs (AMD EPYC).", "single points of a molecule in VASP, in rev-vdW-DF2, optB88-vdW, BEEF-vdW (2 atoms): 206 s on 8 vCPUs (AMD EPYC).", "single points of a molecule in VASP, in r²SCAN+rVV10 (2 atoms): 183 s on 8 vCPUs (AMD EPYC).", "search over packings with the learned potential PET-MAD-S and D3, 12 runs (24 to 34 atoms): 135 to 386 s each on 16 vCPUs (AMD EPYC, Intel Xeon).", "rev-vdW-DF2 relaxation in VASP, with the learned potential PET-MAD-S choosing the steps, 16 runs (12 to 34 atoms): 238 to 2,717 s each on 16 vCPUs (AMD EPYC, Intel Xeon).", "single points in VASP, in rev-vdW-DF2, optB88-vdW, BEEF-vdW, 7 runs (12 to 34 atoms): 820 to 2,158 s each on 16 vCPUs (AMD EPYC).", "single points in VASP, in r²SCAN+rVV10, 6 runs (12 to 64 atoms): 1,080 to 4,799 s each on 32 vCPUs (AMD EPYC).", "single points in VASP, in rev-vdW-DF2, with spin, 2 runs (30 to 34 atoms): 442 to 588 s each on 16 vCPUs (AMD EPYC).", "search over packings with the learned potential PET-MAD-S and D3, 6 runs (52 to 64 atoms): 248 to 555 s each on 32 vCPUs (AMD EPYC, Intel Xeon).", "rev-vdW-DF2 relaxation in VASP, with the learned potential PET-MAD-S choosing the steps, 3 runs (64 atoms): 1,049 to 1,328 s each on 32 vCPUs (AMD EPYC, Intel Xeon).", "single points in VASP, in rev-vdW-DF2, optB88-vdW, BEEF-vdW (64 atoms): 1,499 s on 32 vCPUs (AMD EPYC).", "single points in VASP, in rev-vdW-DF2, with spin (64 atoms): 585 s on 32 vCPUs (Intel Xeon)."]}